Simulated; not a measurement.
{"formula": "Sr3C3H2", "space_group": "Cmcm", "property": "Bader charges", "method": {"name": "r²SCAN, with Bader's analysis of the density", "program": "our DFT code", "known_error": "In our tests on over 100 crystals, our DFT code's and VASP's mean charges of an element differed by 0.01 e in the median, and by about 0.3 e at most, in perchlorates, where our DFT code's match a calculation with all the electrons."}, "notes": ["Sites are numbered by element in the order of the structure's list, and are given only where an element's atoms differ by 0.05 e or more.", "A Bader charge is not an oxidation state: in a salt it's usually smaller, and in an alloy it also counts how the atoms share the space.", "Our own script averages the atoms' charges, and gives any maximum of the density on a bond between two like atoms of a non-metal or metalloid to those atoms.", "The remaining notes are on the crystal's structure and ground state.", "The gap in r²SCAN is typically 20 to 30% too narrow, by our tests."], "values": {"mean_charges_e": {"Sr": 1.47, "C": -0.94, "H": -0.79}, "charges_of_unlike_sites_e": {"C1": -1.12, "C2": -0.86}, "mean_basin_volumes_Å3": {"Sr": 20.1, "C": 17.4, "H": 17.2}}, "structure": {"cell": {"a": 3.947, "b": 12.871, "c": 11.565}, "sites": [["Sr", "4c", 0, 0.0988, 0.25], ["Sr", "8f", 0, 0.3565, 0.0702], ["C", "4c", 0, 0.7376, 0.25], ["C", "8f", 0, 0.2732, 0.636], ["H", "4a", 0, 0, 0], ["H", "4c", 0, 0.4728, 0.25]], "relaxed_in": "r²SCAN", "starting_structure": "a guess, made by putting other elements into another crystal's structure, and relaxing or resizing it with learned potentials"}, "ground_state": {"method": "r²SCAN", "program": "our DFT code", "energy_above_hull_meV_per_atom": 0, "magnetic_order": "none"}, "run_times": {"this_property": ["Our DFT code, r²SCAN single point with Bader charges (16 atoms, 180 k-points): 40 s on 4 vCPUs (Intel Xeon)."]}}